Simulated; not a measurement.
{"series": "OH replaced by Br, on hydroxylated bixbyite Y₂O₃(111), with 3.1 bridging OH per nm²", "what_changes": "the coverage", "about": "These values are gathered from the members' own records, and the series may have further members that aren't given here. A pair of members is compared in the methods that have both. The methods disagree on it if two put it in opposite orders, each by more than any stated margin, and it's otherwise too close to tell if one is within that margin. Signs are counted likewise. A percentage is null where the mean size is within the margin. Agreement between methods doesn't show that they're right.", "quantities": [{"quantity": "the mean energy of OH(surface) + HBr(g) → Br(surface) + H₂O(g), in eV", "methods_and_checks": ["r²SCAN+rVV10, on the lowest structures that a search on learned potentials and DFT's relaxations found. A mean or a change counts from the starting surface. RPBE, rev-vdW-DF2 and HSE06 are single points on the r²SCAN+rVV10 structures and lattice, and of those only rev-vdW-DF2 has dispersion. The cell keeps the untreated lattice, so a modified layer can be strained. Energies have no zero-point, thermal or spin–orbit terms, and none is a barrier. These values haven't been checked against measurements."], "members": [{"member": "0.5 per nm², or 1 for each (1×1) cell of the unreconstructed face", "note": "The added atoms lie on the surface, and break none of its back bonds.", "r²SCAN+rVV10": -1.25, "RPBE": -1.01, "rev-vdW-DF2": -1.1, "HSE06": -1.24}, {"member": "1.0 per nm², or 2 for each (1×1) cell of the unreconstructed face", "note": "The added atoms lie on the surface, and break none of its back bonds.", "r²SCAN+rVV10": -1.22, "RPBE": -0.99, "rev-vdW-DF2": -1.08, "HSE06": -1.21}, {"member": "2.1 per nm², or 4 for each (1×1) cell of the unreconstructed face", "note": "The added atoms lie on the surface, and break none of its back bonds.", "r²SCAN+rVV10": -1.02, "RPBE": -0.8, "rev-vdW-DF2": -0.9, "HSE06": -1.01}, {"member": "3.1 per nm², or 6 for each (1×1) cell of the unreconstructed face", "note": "The added atoms lie on the surface, and break none of its back bonds.", "r²SCAN+rVV10": -0.77, "RPBE": -0.56, "rev-vdW-DF2": -0.66, "HSE06": -0.75}], "agreement": {"margin": 0.03, "all methods": {"on_each_member's_sign": {"agree": 4, "disagree": 0}, "on_each_pair's_order": {"agree": 5, "disagree": 0, "too_close_to_tell": 1}}, "RPBE against r²SCAN+rVV10": {"on_each_member's_sign": {"agree": 4, "disagree": 0}, "on_each_pair's_order": {"agree": 5, "disagree": 0, "too_close_to_tell": 1}, "mean_difference": 0.225, "mean_absolute_difference_as_percent_of_the_mean_size": 21.1, "mean_absolute_difference_in_changes_between_members_as_percent_of_their_mean_size": 6.1}, "rev-vdW-DF2 against r²SCAN+rVV10": {"on_each_member's_sign": {"agree": 4, "disagree": 0}, "on_each_pair's_order": {"agree": 5, "disagree": 0, "too_close_to_tell": 1}, "mean_difference": 0.13, "mean_absolute_difference_as_percent_of_the_mean_size": 12.2, "mean_absolute_difference_in_changes_between_members_as_percent_of_their_mean_size": 8.5}, "HSE06 against r²SCAN+rVV10": {"on_each_member's_sign": {"agree": 4, "disagree": 0}, "on_each_pair's_order": {"agree": 5, "disagree": 0, "too_close_to_tell": 1}, "mean_difference": 0.0125, "mean_absolute_difference_as_percent_of_the_mean_size": 1.2, "mean_absolute_difference_in_changes_between_members_as_percent_of_their_mean_size": 1.8}}}, {"quantity": "the rise of the vacuum level over the slab's inside, in eV", "methods_and_checks": ["r²SCAN+rVV10, on the lowest structures that a search on learned potentials and DFT's relaxations found. A mean or a change counts from the starting surface. RPBE, rev-vdW-DF2 and HSE06 are single points on the r²SCAN+rVV10 structures and lattice, and of those only rev-vdW-DF2 has dispersion. The cell keeps the untreated lattice, so a modified layer can be strained. Energies have no zero-point, thermal or spin–orbit terms, and none is a barrier. These values haven't been checked against measurements."], "members": [{"member": "0.5 per nm², or 1 for each (1×1) cell of the unreconstructed face", "r²SCAN+rVV10": 0.4, "RPBE": 0.39, "rev-vdW-DF2": 0.38, "HSE06": 0.41}, {"member": "1.0 per nm², or 2 for each (1×1) cell of the unreconstructed face", "r²SCAN+rVV10": 0.78, "RPBE": 0.76, "rev-vdW-DF2": 0.75, "HSE06": 0.8}, {"member": "2.1 per nm², or 4 for each (1×1) cell of the unreconstructed face", "r²SCAN+rVV10": 1.42, "RPBE": 1.38, "rev-vdW-DF2": 1.36, "HSE06": 1.45}, {"member": "3.1 per nm², or 6 for each (1×1) cell of the unreconstructed face", "r²SCAN+rVV10": 1.88, "RPBE": 1.81, "rev-vdW-DF2": 1.78, "HSE06": 1.9}], "agreement": {"margin": 0.03, "all methods": {"on_each_member's_sign": {"agree": 4, "disagree": 0}, "on_each_pair's_order": {"agree": 6, "disagree": 0}}, "RPBE against r²SCAN+rVV10": {"on_each_member's_sign": {"agree": 4, "disagree": 0}, "on_each_pair's_order": {"agree": 6, "disagree": 0}, "mean_difference": -0.035, "mean_absolute_difference_as_percent_of_the_mean_size": 3.1, "mean_absolute_difference_in_changes_between_members_as_percent_of_their_mean_size": 3.9}, "rev-vdW-DF2 against r²SCAN+rVV10": {"on_each_member's_sign": {"agree": 4, "disagree": 0}, "on_each_pair's_order": {"agree": 6, "disagree": 0}, "mean_difference": -0.0525, "mean_absolute_difference_as_percent_of_the_mean_size": 4.7, "mean_absolute_difference_in_changes_between_members_as_percent_of_their_mean_size": 5.3}, "HSE06 against r²SCAN+rVV10": {"on_each_member's_sign": {"agree": 4, "disagree": 0}, "on_each_pair's_order": {"agree": 6, "disagree": 0}, "mean_difference": 0.02, "mean_absolute_difference_as_percent_of_the_mean_size": 1.8, "mean_absolute_difference_in_changes_between_members_as_percent_of_their_mean_size": 1.2}}}, {"quantity": "the energy to take off YBr₃(g), in eV", "methods_and_checks": ["r²SCAN+rVV10. Each value is one local removal from the lowest structure that a search found, with ligands from within 5 Å. What stays behind was only relaxed, so a value is an upper bound, and can jump by several eV between members with the atom that was within reach and how well its hole heals. All the methods share those structures, so their agreement doesn't make such a jump a trend in etching. None has been checked against a measurement. RPBE, rev-vdW-DF2 and HSE06 are single points on the r²SCAN+rVV10 structures and lattice, and of those only rev-vdW-DF2 has dispersion. The cell keeps the untreated lattice, so a modified layer can be strained. Energies have no zero-point, thermal or spin–orbit terms, and none is a barrier."], "members": [{"member": "2.1 per nm², or 4 for each (1×1) cell of the unreconstructed face", "note": "Bonds cut: 5 Y–O and 8 Y–Br. It had 1 of its 3 ligands, and took 2 from other atoms.", "r²SCAN+rVV10": 12.19, "RPBE": 9.07, "rev-vdW-DF2": 11.27, "HSE06": 10.8}, {"member": "3.1 per nm², or 6 for each (1×1) cell of the unreconstructed face", "note": "Bonds cut: 3 Y–O and 6 Y–Br. It had 3 of its 3 ligands already.", "r²SCAN+rVV10": 8.45, "RPBE": 5.34, "rev-vdW-DF2": 7.72, "HSE06": 7.05}], "agreement": {"margin": 0.03, "all methods": {"on_each_member's_sign": {"agree": 2, "disagree": 0}, "on_each_pair's_order": {"agree": 1, "disagree": 0}}, "RPBE against r²SCAN+rVV10": {"on_each_member's_sign": {"agree": 2, "disagree": 0}, "on_each_pair's_order": {"agree": 1, "disagree": 0}, "mean_difference": -3.11, "mean_absolute_difference_as_percent_of_the_mean_size": 30.2, "mean_absolute_difference_in_changes_between_members_as_percent_of_their_mean_size": 0.3}, "rev-vdW-DF2 against r²SCAN+rVV10": {"on_each_member's_sign": {"agree": 2, "disagree": 0}, "on_each_pair's_order": {"agree": 1, "disagree": 0}, "mean_difference": -0.825, "mean_absolute_difference_as_percent_of_the_mean_size": 8.0, "mean_absolute_difference_in_changes_between_members_as_percent_of_their_mean_size": 5.1}, "HSE06 against r²SCAN+rVV10": {"on_each_member's_sign": {"agree": 2, "disagree": 0}, "on_each_pair's_order": {"agree": 1, "disagree": 0}, "mean_difference": -1.39, "mean_absolute_difference_as_percent_of_the_mean_size": 13.5, "mean_absolute_difference_in_changes_between_members_as_percent_of_their_mean_size": 0.3}}}]}